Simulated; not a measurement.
{"series": "Ideal strengths of hcp Be", "what_changes": "the load", "about": "These values are gathered from the members' own records, and the series may have further members that aren't given here. A pair of members is compared in the methods that have both. The methods disagree on it if two put it in opposite orders, each by more than any stated margin, and it's otherwise too close to tell if one is within that margin. Signs are counted likewise. A percentage is null where the mean size is within the margin. Agreement between methods doesn't show that they're right.", "quantities": [{"quantity": "the peak stress, in GPa", "methods_and_checks": [{"for": ["tension along [0 0 0 1]", "tension along [1 0 -1 0]", "tension along [2 -1 -1 0]"], "about": "The ideal strength is the first peak of the true stress against the engineering strain, along a path that keeps the cell's periodicity and the symmetry that the load leaves. It is an upper bound for a crystal with no defects, and real ones usually fail far below it. Each functional followed its own path in VASP 6.6.1 (a patched build). On the cases calculated so far, the main method missed its check against published measurements, most of them taken from abstracts or at second hand: the limit in tension should be at least the strength of the best whiskers, nanowires and sheets, and was 2.4 times that at the median of 31 axes. But it was over 10% below in 5, mostly fcc metals along [1 1 0], whose measurements are themselves doubtful. Over all, the order was right in 84% of the pairs whose measurements differ by over 30%."}, {"for": ["shear on (0 0 0 1) along [1 -1 0 0]", "shear on (0 0 0 1) along [2 -1 -1 0]", "shear on (1 0 -1 0) along [-1 2 -1 0]"], "about": "The ideal strength is the first peak of the true stress against the engineering strain, along a path that keeps the cell's periodicity and the symmetry that the load leaves. It is an upper bound for a crystal with no defects, and real ones usually fail far below it. Each functional followed its own path in VASP 6.6.1 (a patched build). On the cases calculated so far, the main method missed its check against published measurements, most of them taken from abstracts or at second hand: a crystal's lowest limit in shear differed from the stress at an indenter's first pop-in by 38% (1.9 GPa) at the median of 22 crystals, and was the higher in 12, and the order was right in 83% of the pairs whose measurements differ by over 30%."}], "members": [{"member": "tension along [0 0 0 1]", "r2SCAN": 24.9, "PBEsol": 23.8, "RPBE": 21.1}, {"member": "tension along [1 0 -1 0]", "r2SCAN": 32.7, "PBEsol": 31.7, "RPBE": 28.8}, {"member": "tension along [2 -1 -1 0]", "r2SCAN": 21.7, "PBEsol": 21.3, "RPBE": 20.7}, {"member": "shear on (0 0 0 1) along [1 -1 0 0]", "r2SCAN": 17.4, "PBEsol": 16.9, "RPBE": 16.4}, {"member": "shear on (0 0 0 1) along [2 -1 -1 0]", "r2SCAN": 20.1, "PBEsol": 19.6, "RPBE": 18.7}, {"member": "shear on (1 0 -1 0) along [-1 2 -1 0]", "r2SCAN": 14.4, "PBEsol": 14.2, "RPBE": 13.9}], "agreement": {"margin": 0.2, "all methods": {"on_each_member's_sign": {"agree": 6, "disagree": 0}, "on_each_pair's_order": {"agree": 15, "disagree": 0}}, "PBEsol against r2SCAN": {"on_each_member's_sign": {"agree": 6, "disagree": 0}, "on_each_pair's_order": {"agree": 15, "disagree": 0}, "mean_difference": -0.617, "mean_absolute_difference_as_percent_of_the_mean_size": 2.8, "mean_absolute_difference_in_changes_between_members_as_percent_of_their_mean_size": 5.4}, "RPBE against r2SCAN": {"on_each_member's_sign": {"agree": 6, "disagree": 0}, "on_each_pair's_order": {"agree": 15, "disagree": 0}, "mean_difference": -1.93, "mean_absolute_difference_as_percent_of_the_mean_size": 8.8, "mean_absolute_difference_in_changes_between_members_as_percent_of_their_mean_size": 22.3}}}, {"quantity": "the strain at the peak, in per cent", "methods_and_checks": [{"for": ["tension along [0 0 0 1]", "tension along [1 0 -1 0]", "tension along [2 -1 -1 0]"], "about": "The ideal strength is the first peak of the true stress against the engineering strain, along a path that keeps the cell's periodicity and the symmetry that the load leaves. It is an upper bound for a crystal with no defects, and real ones usually fail far below it. Each functional followed its own path in VASP 6.6.1 (a patched build). On the cases calculated so far, the main method missed its check against published measurements, most of them taken from abstracts or at second hand: the limit in tension should be at least the strength of the best whiskers, nanowires and sheets, and was 2.4 times that at the median of 31 axes. But it was over 10% below in 5, mostly fcc metals along [1 1 0], whose measurements are themselves doubtful. Over all, the order was right in 84% of the pairs whose measurements differ by over 30%."}, {"for": ["shear on (0 0 0 1) along [1 -1 0 0]", "shear on (0 0 0 1) along [2 -1 -1 0]", "shear on (1 0 -1 0) along [-1 2 -1 0]"], "about": "The ideal strength is the first peak of the true stress against the engineering strain, along a path that keeps the cell's periodicity and the symmetry that the load leaves. It is an upper bound for a crystal with no defects, and real ones usually fail far below it. Each functional followed its own path in VASP 6.6.1 (a patched build). On the cases calculated so far, the main method missed its check against published measurements, most of them taken from abstracts or at second hand: a crystal's lowest limit in shear differed from the stress at an indenter's first pop-in by 38% (1.9 GPa) at the median of 22 crystals, and was the higher in 12, and the order was right in 83% of the pairs whose measurements differ by over 30%."}], "members": [{"member": "tension along [0 0 0 1]", "r2SCAN": 17.5, "PBEsol": 15.0, "RPBE": 15.0}, {"member": "tension along [1 0 -1 0]", "r2SCAN": 20.0, "PBEsol": 20.0, "RPBE": 20.0}, {"member": "tension along [2 -1 -1 0]", "r2SCAN": 13.8, "PBEsol": 13.2, "RPBE": 13.7}, {"member": "shear on (0 0 0 1) along [1 -1 0 0]", "r2SCAN": 14.0, "PBEsol": 14.0, "RPBE": 14.0}, {"member": "shear on (0 0 0 1) along [2 -1 -1 0]", "r2SCAN": 17.5, "PBEsol": 17.5, "RPBE": 17.5}, {"member": "shear on (1 0 -1 0) along [-1 2 -1 0]", "r2SCAN": 14.9, "PBEsol": 15.3, "RPBE": 15.7}], "agreement": {"margin": 2.0, "all methods": {"on_each_member's_sign": {"agree": 6, "disagree": 0}, "on_each_pair's_order": {"agree": 7, "disagree": 0, "too_close_to_tell": 8}}, "PBEsol against r2SCAN": {"on_each_member's_sign": {"agree": 6, "disagree": 0}, "on_each_pair's_order": {"agree": 8, "disagree": 0, "too_close_to_tell": 7}, "mean_difference": -0.45, "mean_absolute_difference_as_percent_of_the_mean_size": 3.6, "mean_absolute_difference_in_changes_between_members_as_percent_of_their_mean_size": 37.0}, "RPBE against r2SCAN": {"on_each_member's_sign": {"agree": 6, "disagree": 0}, "on_each_pair's_order": {"agree": 7, "disagree": 0, "too_close_to_tell": 8}, "mean_difference": -0.3, "mean_absolute_difference_as_percent_of_the_mean_size": 3.5, "mean_absolute_difference_in_changes_between_members_as_percent_of_their_mean_size": 38.1}}}]}